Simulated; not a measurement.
{"property": "local vibrational modes of a defect", "host": "rhombohedral LaAlO₃", "formula": "LaAlO3", "defect": "a vacancy of La paired with an interstitial H", "symbol": "v_La–H_i", "charge": "-2", "space_group_of_the_host": "R-3c", "series": ["Local modes of an interstitial H paired with another defect, in rhombohedral LaAlO₃", "Local modes of v_La–H_i in rhombohedral LaAlO₃, by charge", "Local modes of v_La–H_i(-2) across hosts"], "method": "Every value is calculated by DFT, and not measured, in the plane-wave PAW program VASP 6.6.1, and is in the meta-GGA r²SCAN unless it's under another method's name. The cell has 80 sites, on the lattice of r²SCAN in our DFT code, with one mean-value k-point, a cutoff of 500 eV and the PAW files Al, H_GW, La_GW and O_GW_new. Its charge has a uniform background, and its forces no correction for that. Each run began with a rough one in PBEsol, from neutral atoms, whose mismatch in charge can set off a BRMIX warning there. The form and spin that it starts from were the lowest at this charge in HSE06, in a search of many sites, shapes and spins in our DFT code, on an earlier build, in which this charge is stable for some Fermi levels. That leaves out states whose carrier spreads into the host's bands. Such a search misses a lower form in about 4% of cases. r²SCAN relaxed that start, and moved the light atom (H#1) by ±0.02 Å along three axes. The other force constants began as the perfect supercell's in r²SCAN, with guessed springs for new bonds. Those that a local mode needs were then calculated, by further moves along it, until at least 95% of it lay along calculated moves. That analysis is by our own code. To compare methods, the screened hybrid HSE06 and the GGAs PBEsol and RPBE were each set to relax the defect in that cell, and to move it there along the highest of those modes, up to three (only the highest of a degenerate set), allowing for a small change in their shape. All keep that one lattice. Each method's own would change its values. A stretch's anharmonic levels solve Schrödinger's equation on r²SCAN's curve along that mode alone. That leaves out its coupling to bends, rotation and the neighbours' own motion, which matters most for H between two atoms or in a strong hydrogen bond. There is no dispersion term, spin–orbit coupling, temperature or zero-point expansion of the lattice.", "lab_check": "For modes of H, r²SCAN passed a check against 43 measured lines, mostly stretches, in Si, Ge, III–V and II–VI compounds and oxides. Taking the anharmonic fundamental where one is given, it was 3.3% off on average and 12% at worst, and its changes between defects in one host were 15% off, with the right sign in all 61 that were over 3%. Ten of those stretches have only a harmonic value, which was 5% too high on average. With the same anharmonic shifts, HSE06 was about 4% off (mostly too high), PBEsol 6% (mostly too low) and RPBE 3%. Over both H and heavier atoms, 45 isotope shifts were 4.6% off. Most of the measured lines were read in abstracts, reviews and tables, and no mode in a gap of the host's bands was among them.", "known_error": "In 95 defects in oxides, nitrides and other crystals with wide gaps, a cell of about twice this size changed local modes by 0.5% on average and 2.6% at most, but for one that relaxed otherwise. A 2×2×2 k-mesh changed those of about 120 defects by 0.2% on average and 3% at most. Harder PAW files at 950 eV changed 115 defects' modes by 0.5% on average and 7% at most. Moving every atom changed three defects' by at most 0.2%. A mode near a band's edge can count as local in one cell and not in another, and one can be missed if it's weakly localised, above all in a gap, or if it lies mostly on a displaced neighbour. Under 1,000 cm⁻¹ HSE06's values, which come from its forces, are now and then rough. ", "definitions": "A local mode here lies outside the perfect crystal's phonon bands (over 1% above their top, or in a gap and 2.5% clear of them), and has at least 30% of its kinetic energy on the light atoms and their neighbours. The defect's other atoms may have modes of their own, which are given apart, and only where they were calculated and lie over 2% above the bands. The point group is that of the atoms within about 3 Å of the defect, to 0.05 Å. Modes that it makes degenerate are given as one, at their mean, since the cell's shape and its k-points can split them, and can lower the point group too. Wavenumbers are harmonic unless they're called anharmonic, and are for each element's commonest isotope. Whether a mode shows in infrared absorption or Raman scattering isn't calculated. A light atom's force constants and own wavenumbers are with every other atom held, along its three principal axes, and aren't lines of a spectrum. Its quartiles are those of the wavenumbers among which its kinetic energy along that axis is shared once all atoms move. Inside the host's bands these are rough, since they rest mostly on the perfect crystal's force constants, and are no sharp lines. A small v is a vacancy.", "structure_in_r²SCAN": {"shape": "One H lies between the sites, with 1 O at 0.97 Å. A 12-fold site of La is empty, 1.28 Å from the H.", "point_group": "C2", "atoms_Å": {"H#1": "0.000 0.000 0.000", "O#2": "0.485 -0.841 0.000"}, "largest_force_left_eV/Å": 0.009}, "electrons_in_r²SCAN": {"net_spin_μB": 0, "least_gap_within_one_spin_at_the_k_point_eV": 4.83, "energies_of_other_net_spins_above_it_unrelaxed_eV": {"2 μB": 4.87}}, "top_of_the_host's_phonon_bands_in_r²SCAN": "767 cm⁻¹, from the force constants of a perfect cell of 160 sites. Those lack the long-range field of the longest longitudinal optical waves, which may lie higher, or in a gap. Without that field a gap among the optical bands can also close, and a mode in it then isn't listed.", "local_modes": [{"r²SCAN_wavenumber_cm⁻¹": 3674, "degeneracy": 1, "lies": "379% above the host's phonon bands", "motion": "It mainly stretches O#2–H#1.", "shares_of_its_kinetic_energy": {"H#1": 0.94, "O#2": 0.06}, "moves_for_a_longest_of_1": {"H#1": "-0.50 0.87 0.00", "O#2": "0.03 -0.05 0.00"}, "changes_of_bonds_with_those_moves": {"H#1–O#2": 1.06}, "direction_of_H#1's_move": "90° from the c axis", "isotopes_in_r²SCAN": [{"change": "D in place of H at H#1", "wavenumber_cm⁻¹": 2673, "shift_cm⁻¹": -1001.1, "ratio_of_H's_to_D's": 1.375}, {"change": "¹⁸O in place of ¹⁶O at O#2", "wavenumber_cm⁻¹": 3662, "shift_cm⁻¹": -11.7}], "anharmonic_in_r²SCAN": {"fundamental_cm⁻¹": 3519, "change_from_the_harmonic_%": -4.2, "first_overtone_cm⁻¹": 6879, "fundamental_with_D_cm⁻¹": 2591, "ratio_of_H's_to_D's": 1.358, "change_in_O#2–H#1_in_Å_and_energy_in_eV": ["-0.250 2.899", "-0.125 0.501", "0.000 0.000", "0.125 0.280", "0.250 0.873", "0.376 1.554"]}, "by_method_cm⁻¹": {"r²SCAN": 3674, "HSE06": 3754, "PBEsol": 3568, "RPBE": 3632}, "methods'_range_as_%_of_their_mean": 5.1}, {"r²SCAN_wavenumber_cm⁻¹": 972, "degeneracy": 1, "lies": "27% above the host's phonon bands", "motion": "H#1 moves across its bond to O#2: a bend, or wag.", "shares_of_its_kinetic_energy": {"H#1": 0.88, "O#2": 0.07}, "moves_for_a_longest_of_1": {"H#1": "-0.71 -0.41 0.58", "O#2": "0.05 0.03 -0.04"}, "direction_of_H#1's_move": "55° from the c axis", "isotopes_in_r²SCAN": [{"change": "D in place of H at H#1", "no_value": "It then mixes with other modes, or no longer counts as local."}, {"change": "¹⁸O in place of ¹⁶O at O#2", "wavenumber_cm⁻¹": 969, "shift_cm⁻¹": -3.4}], "by_method_cm⁻¹": {"r²SCAN": 972, "HSE06": 971, "PBEsol": 919, "RPBE": 945}, "methods'_range_as_%_of_their_mean": 5.6}], "light_atoms_in_r²SCAN": [{"atom": "H#1", "neighbours_Å": {"O#2": 0.97}, "principal_axes": [{"axis": "-0.50 0.87 0.00", "force_constant_eV/Å²": 47.2, "own_wavenumber_cm⁻¹": 3568, "quartiles_cm⁻¹": [3670, 3670, 3670]}, {"axis": "0.71 0.41 -0.58", "force_constant_eV/Å²": 3.2, "own_wavenumber_cm⁻¹": 929, "quartiles_cm⁻¹": [970, 970, 970]}, {"axis": "0.50 0.29 0.82", "force_constant_eV/Å²": 1.61, "own_wavenumber_cm⁻¹": 660, "quartiles_cm⁻¹": [660, 700, 700]}], "harmonic_zero_point_energy_saved_by_D_meV": 91}], "bonds_by_method_Å": {"H#1–O#2": {"r²SCAN": 0.97, "HSE06": 0.966, "PBEsol": 0.982, "RPBE": 0.974}}, "host_crystal": {"primitive_cell_Å": ["-2.6844 1.5498 4.3704", "-2.6844 -1.5498 -4.3704", "0.0000 -3.0997 4.3704"], "supercell_matrices": {"80 sites": [[0, 0, 2], [2, 0, 0], [0, 2, 0]]}}, "run_times": ["r²SCAN relaxation, force constants and local modes, in VASP, in the small cell (80 atoms): 5,734 s on 16 vCPUs (AMD EPYC).", "HSE06 relaxation and displacements, in VASP, in the small cell (80 atoms): 2,489 s on 32 vCPUs (Intel Xeon).", "PBEsol relaxation and displacements, in VASP, in the small cell (80 atoms): 1,238 s on 16 vCPUs (AMD EPYC).", "RPBE relaxation and displacements, in VASP, in the small cell (80 atoms): 1,020 s on 16 vCPUs (AMD EPYC).", "r²SCAN single point at another spin, in VASP, in the small cell (80 atoms): 279 s on 16 vCPUs (Intel Xeon)."]}